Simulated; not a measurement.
{"formula": "CaTa3S6", "space_group": "P6_3/mcm", "property": "Bader charges", "method": {"name": "r²SCAN, with Bader's analysis of the density", "program": "our DFT code", "known_error": "In our tests on over 100 crystals, our DFT code's and VASP's mean charges of an element differed by 0.01 e in the median, and by about 0.3 e at most, in perchlorates, where our DFT code's match a calculation with all the electrons."}, "notes": ["A Bader charge is not an oxidation state: in a salt it's usually smaller, and in an alloy it also counts how the atoms share the space.", "Our own script averages the atoms' charges, and gives any maximum of the density on a bond between two like atoms of a non-metal or metalloid to those atoms.", "Electrons between the atoms, as in an electride, count as an atom's unless the density has a maximum there.", "The values leave out spin–orbit coupling."], "values": {"mean_charges_e": {"Ca": 1.54, "Ta": 1.71, "S": -1.11}, "mean_basin_volumes_Å3": {"Ca": 14.1, "Ta": 13.1, "S": 25.6}}, "structure": {"cell": {"a": 5.799, "c": 14.265}, "sites": [["Ca", "2b", 0, 0, 0], ["Ta", "2a", 0, 0, 0.25], ["Ta", "4c", "1/3", "2/3", 0.25], ["S", "12k", 0.3359, 0, 0.1412]], "relaxed_in": "r²SCAN", "starting_structure": "a guess, made by putting other elements into another crystal's structure, and relaxing or resizing it with learned potentials"}, "ground_state": {"method": "r²SCAN", "program": "our DFT code", "energy_above_hull_meV_per_atom": 0, "magnetic_order": "none"}, "run_times": {"this_property": ["Our DFT code, r²SCAN single point with Bader charges (20 atoms, 324 k-points): 16 s on 16 vCPUs (AMD EPYC)."]}}